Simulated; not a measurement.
{"formula": "K3GdV2O8", "space_group": "P2_1/m", "property": "effective masses", "method": {"name": "r²SCAN without spin–orbit coupling or phonons, as the bare bands' conductivity masses, averaged over each edge's carriers at 300 K", "program": "The DFT code and BoltzTraP2 26.3.1"}, "notes": ["A carrier's mass is the harmonic mean over directions.", "The distance to the next band is the least at one k-point, among the states within 0.1 eV of the edge.", "A density-of-states mass is that of one band with both spins which would hold as many carriers.", "Spin–orbit coupling on its heavy atoms can change the masses markedly.", "The moments are held in their order, which a real crystal may have lost at 300 K. Another order, even of nearly the same energy, can halve or double a heavy mass.", "Values are capped at 50 mₑ. A heavier mass is only rough, and the interpolation's noise can make it far too light.", "Coordinates of k are in the reciprocal axes of the conventional cell.", "The remaining notes are on the crystal's structure and ground state.", "In a wide-gap oxide of Ti, V, Nb, Ta, Mo or W, the gap in r²SCAN is typically 0 to 15% below the measured edge of absorption, by our tests.", "r²SCAN can choose the wrong magnetic order, or give one to a crystal that really has none."], "caution": "Some of these results are doubtful; see the notes after them.", "values": {"electron_mass_mₑ": 10, "electron_masses_by_direction_mₑ": {"along b": 6.0, "at 2° from c": 8.9, "at 2° from the normal to the bc plane": "over 50"}, "electron_density_of_states_mass_mₑ": 7.4, "effective_density_of_conduction_states_at_300_K_per_cm3": 5e+20, "conduction_bottom_at": "zone-boundary point k = (0.5, 0, −0.5)", "distance_to_the_next_conduction_band_of_its_spin_eV": 0.0, "distance_to_the_conduction_bottom_of_the_other_spin_eV": 0.03, "hole_mass_mₑ": 10, "hole_masses_by_direction_mₑ": {"along b": 9.0, "at 14° from c": 9.7, "at 14° from the normal to the bc plane": 12}, "hole_density_of_states_mass_mₑ": 10, "effective_density_of_valence_states_at_300_K_per_cm3": 8e+20, "valence_top_at": "zone-boundary point k = (0.5, 0, 0)", "distance_to_the_next_valence_band_of_its_spin_eV": 0.0, "distance_to_the_valence_top_of_the_other_spin_eV": 0.02}, "structure": {"cell": {"a": 7.499, "b": 5.91, "c": 9.796, "beta": 90.73}, "sites": [["K", "2e", -0.0027, 0.25, 0.3085], ["K", "2e", 0.1351, 0.25, 0.9163], ["K", "2e", 0.6886, 0.25, 0.5801], ["Gd", "2e", 0.4917, 0.25, 0.2112], ["V", "2e", 0.2622, 0.25, 0.5898], ["V", "2e", 0.6881, 0.25, 0.9244], ["O", "2e", 0.0391, 0.25, 0.5948], ["O", "2e", 0.3326, 0.25, 0.4237], ["O", "2e", 0.4701, 0.25, -0.0337], ["O", "2e", 0.7952, 0.25, 0.079], ["O", "4f", 0.2602, 0.5123, 0.1685], ["O", "4f", 0.3416, 0.0116, 0.6718]], "relaxed_in": "r²SCAN", "starting_structure": "a guess, made by putting other elements into another crystal's structure, and relaxing or resizing it with learned potentials"}, "ground_state": {"method": "r²SCAN", "program": "dft", "energy_above_hull_meV_per_atom": 0, "magnetic_order": "ferromagnetic", "kind_of_order_is_decided_in_this_method": false}, "notes_on_the_results": {"notes": ["Electrons, whose edge lies at the zone-boundary point k = (0.5, 0, −0.5): 6.01 mₑ along b, 8.87 at 2° from c and 70 at 2° from the normal to the bc plane, with a harmonic mean of 10.2. Their density-of-states mass, that of one band with both spins which would hold as many carriers as all their valleys do, is 7.39 mₑ. At the edge's own wavevector, the next band of its spin lies 0.14 eV higher. Among the states within 0.1 eV of the edge, that vertical distance falls to zero. The other spin's edge lies about 0.03 eV higher.", "The conduction bottom may be gadolinium's empty 4f level, as it chiefly was in 13 of the 29 crystals with Gd and a gap over 4 eV whose edges we analysed. The electrons' masses then depend strongly on where that level falls, and in one repeat a second code's was nearly three times as heavy.", "The remaining notes are on the crystal's structure and ground state.", "The crystal's relaxation moved far from the starting structure.", "The magnetic order is undecided, since the lowest states are too close to rank with confidence."], "on_the_method": {"known_error": "We have no test on magnets or on bands as narrow as its electrons' and holes', whose masses depend strongly on the functional, and whose real carriers often hop as small polarons."}}, "run_times": {"this_property": ["r²SCAN single point with band energies, 7 runs (28 atoms, 90 k-points, spin-polarised): from 20 s (bands at 33 k-points) to 92 s (bands at 39 k-points) on 16 vCPUs, summing to 5.1 min.", "BoltzTraP2, band interpolation and Boltzmann transport (28 atoms, 31 bands, 307 irreducible k-points): 8 s on 4 vCPUs (AMD EPYC).", "Together these used 83 vCPU-minutes."]}}